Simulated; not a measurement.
{"formula": "Fr4Pa3Si4O17", "space_group": "C2/m", "property": "plasma frequency and Fermi velocity", "method": {"name": "r²SCAN", "program": "The DFT code and BoltzTraP2 26.3.1", "known_error": "In our tests on 28 metals, its plasma frequencies missed the measured ones by 13% in the median and were mostly too high, most of all in the magnets Fe and FeSn, at 1.7 and 2.6 times the measured."}, "notes": ["BoltzTraP2 interpolated the bands from 322 irreducible k-points. The sums over the Fermi surface are at 300 K, without spin–orbit coupling. The plasma frequency is Drude's, unscreened. All electrons are taken to have one mean free path λ, which isn't calculated. Correlations that make electrons heavier are left out.", "In reality an actinide's 5f bands are much changed by spin–orbit coupling and by correlation, which are left out, so these figures are only a rough guide wherever those bands reach the Fermi level.", "These are the figures of the magnetic order that is given, and can change much with that order.", "The remaining notes are on the crystal's structure and ground state.", "Nearly all the compounds of Fr from which the hull is built are copies of like elements' compounds, so a missing competing phase is likelier than usual.", "Few compounds of Pa have been made, so a missing competing phase is likelier than usual.", "A partly filled 5f shell has several states in r²SCAN, and a calculation can end in one that is up to 0.1 eV per atom above the lowest, with another gap and another ranking of the magnetic orders.", "r²SCAN can give a metal moments that are too large, or that the real one lacks, and can choose the wrong order."], "caution": "Some of these results are doubtful; see the notes after them.", "values": {"plasma_frequency_eV": 0.12, "rms_fermi_velocity_1e5_m_per_s": 0.14, "resistivity_times_mean_free_path_1e-16_ohm_m2": 495, "lowest_plasma_frequency_eV": 0.06, "highest_plasma_frequency_eV": 0.19, "resistivity_times_mean_free_path_along_best_axis_1e-16_ohm_m2": 217, "resistivity_times_mean_free_path_along_worst_axis_1e-16_ohm_m2": null, "spin_polarisation_of_current_percent": 100}, "structure": {"cell": {"a": 11.748, "b": 7.619, "c": 12.058, "beta": 107.29}, "sites": [["Fr", "4i", 0.3198, 0, 0.482], ["Fr", "4i", 0.3513, 0, 0.0797], ["Pa", "2a", 0, 0, 0], ["Pa", "4i", 0.051, 0, 0.6872], ["Si", "8j", 0.1594, 0.2949, 0.2326], ["O", "2c", 0, 0, 0.5], ["O", "4i", 0.0931, 0, 0.877], ["O", "4i", 0.386, 0, 0.7857], ["O", "8j", 0.0899, 0.2021, 0.3155], ["O", "8j", 0.1222, 0.204, 0.1049], ["O", "8j", 0.1972, 0.2031, 0.7055]], "relaxed_in": "r²SCAN", "starting_structure": "a guess, made by putting other elements into another crystal's structure, with its cell estimated from like compounds, by learned potentials and a fit to DFT's volumes"}, "ground_state": {"method": "r²SCAN", "program": "dft", "energy_above_hull_meV_per_atom": 0, "magnetic_order": "ferromagnetic", "kind_of_order_is_decided_in_this_method": false}, "notes_on_the_results": {"notes": ["The plasma frequency is 0.19 eV at 3° from c, 0.07 at 3° from the normal to the bc plane and 0.06 along b, with a root mean square of 0.12.", "The resistivity times λ is 217 × 10⁻¹⁶ Ω m² at 2° from c, 1200 at 2° from the normal to the bc plane and 1700 along b, with a harmonic mean of 495. A product of over 999 isn't given as a value, since it is only rough, and the k-mesh's noise can make it far too low.", "The mean plasma frequency is 0.12 eV for the majority spin and 0.00 eV for the minority spin, which add in squares. In these sums the two spins have 0.55 and 0.00 states per eV and atom. With one relaxation time, the current's spin polarisation is 100%, in favour of the majority spin.", "A plasma frequency under 0.2 eV may be mostly the k-mesh's noise.", "The remaining notes are on the crystal's structure and ground state.", "The ground state's moments on protactinium are the spins alone, without the orbital moments that spin–orbit coupling brings. The real moments on protactinium, and their order, may be quite different, or they may vanish.", "The magnetic order is undecided, since the lowest states are too close to rank with confidence.", "The ground state's Fermi level lies less than 0.1 eV above a gap of about 3.4 eV, with 1 electron between them for every 28 atoms, and about 0.3 eV below a gap of about 0.3 eV, with 3 holes between them for every 28 atoms. A functional without exact exchange, or a high symmetry, can spread out a carrier that the real crystal traps. r²SCAN puts the filled 5f levels of protactinium too high and the empty ones too low, which can close a gap, and then makes its magnetic order unreliable. Such salts are usually insulators, so the real crystal may well have a gap."]}, "run_times": {"this_property": ["r²SCAN single point with band energies, 5 runs (28 atoms, 240 k-points, spin-polarised): from 4.5 min (bands at 46 k-points) to 12 min (bands at 322 k-points) on 16 vCPUs (Intel Xeon), summing to 42 min.", "BoltzTraP2, band interpolation and Boltzmann transport, 3 runs (28 atoms, 4 bands): from 2 s (46 irreducible k-points) to 3 s (322 irreducible k-points) on 4 vCPUs (AMD EPYC), summing to 7 s.", "Together these used 11 vCPU-hours."]}}